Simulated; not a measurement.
{"property": "nucleation of a metal on a surface: a small cluster", "metal": "Ta", "atoms": 3, "substrate": "bare wurtzite ZnO(10-10)", "series": ["Ta clusters on bare wurtzite ZnO(10-10), by the number of atoms", "Clusters of 3 atoms on bare wurtzite ZnO(10-10), by the metal", "Clusters of 3 Ta atoms, by the substrate"], "slab": "The slab was cut from the bulk crystal, with 4 bilayers, of which the lowest 2 are held. Its back is bare and relaxed. Its cell has 128 atoms.", "method": "Plane-wave PAW DFT, with a dipole correction, a 2×2 k-mesh shifted off Γ and 0.03 eV of Gaussian smearing, from which the energies are extrapolated to none. r²SCAN+rVV10 (cutoff 570 eV) chose the structures. PBEsol (510 eV) and rev-vdW-DF2 (510 eV) relaxed those again wherever they give a value, with no wider search. All are on r²SCAN+rVV10's lattice. In the DFT code each final energy had a search for lower electronic states with collinear spins, which doesn't try every magnetic order. There is no spin–orbit, zero-point or thermal term, and no vibrations were calculated. The free atom is in each method's lowest state, which needn't be the real atom's.", "search": "The learned potentials PET-MAD-S v1.6.0 and PET-OMat-S v1.0.0 (with D3) and a third one relaxed 594 random, grown and altered starts, some of them as deep as the lone adatom, and any that split or came within 4.3 Å of its periodic image was dropped. r²SCAN+rVV10 at 450 eV on a 1×1 k-mesh shifted off Γ began to relax 15 of their low structures, and went on with 4, of which 2 had the full settings. A potential also chose some of the relaxations' steps, but every structure here ends on DFT's own forces (at most 0.06 eV/Å, or 0.08 in the other relaxed methods). The lone adatom was relaxed from a structure that another search had found.", "definitions": "On the learned potentials most of this metal's clusters break bonds of this surface, so flat and heaped ones aren't compared. The energies are of the lowest structure that was met by relaxing clusters onto the surface, and include any reaction, so the binding against free atoms is only a lower bound. A positive binding is a gain.", "known_errors": "This method missed our own marks against measurements. In r²SCAN+rVV10, dimers' binding on metals had a median error of 47% (0.09 eV; always guessing the measured median gives 34%), too strong in 6 of 14, with the right sign in 10 of 11 changes over 0.1 eV. Lone atoms' binding, nearly all on metals, had a median error of 26% (0.53 eV; always guessing the measured median gives 15%), too strong in 21 of 26, with the right sign in 48 of 62 changes over 0.1 eV. Whether the flat cluster of six is the lower gave the observed wetting in 50 of 59 pairs, and wrongly said 'wets' in 9 and 'does not wet' in 0, while guessing that metals alone are wetted gets 50. No nitride, silica or passivated face was among these. A search of twice the effort from another seed, on 5 random pairs of this sort, ended over 0.1 eV lower for 3 of 10 structures and as much higher for 1 (by at most 0.6 eV, or 4% of that one's binding against free atoms).", "doubts": ["Some of these results are doubtful; see the notes after them."], "energies_eV": {"binding per atom, against lone adatoms": {"r²SCAN+rVV10": 0.09, "PBEsol": 0.05, "rev-vdW-DF2": 0.02}, "energy per atom over the bulk metal": {"r²SCAN+rVV10": -0.44, "PBEsol": -0.57, "rev-vdW-DF2": -1.02}, "binding per atom, against free atoms": {"r²SCAN+rVV10": 8.75, "PBEsol": 9.5, "rev-vdW-DF2": 9.28}}, "agreement_on_the_sign": {"binding per atom, against lone adatoms": "too close to tell, as a value is within 0.04 eV of zero"}, "structures_in_r²SCAN+rVV10": {"surface_cell_ang": [[12.9, 0.0], [0.0, 10.39]], "lowest": {"shape": "a line", "distances_between_neighbours_ang": [3.09, 3.44], "each_atom's_nearest_in_the_slab_ang": ["O 1.89, O 1.90, O 1.94, O 1.96, O 1.97", "O 1.84, O 1.91, O 1.97", "O 1.87, O 1.94, O 1.96, O 1.96, O 1.98"], "heights_over_the_clean_slab's_highest_atom_but_H_ang": [-0.92, -0.58, -0.88], "slab_bonds_parted": {"O–Zn": 24}, "largest_move_of_a_slab_atom_but_H_ang": 5.33, "bader_charge_e": 8.41, "atoms'_Hirshfeld_moments_muB": [0.0, 0.0, 0.0], "moment_of_the_cell_muB": 0.0, "work_function_eV": 3.81, "binding_within_the_cluster_lifted_off_and_frozen_eV": 3.16, "binding_of_that_frozen_cluster_to_the_slab_eV": 23.08, "distance_to_its_periodic_image_ang": 6.6, "atoms_from_its_middle_ang": ["Ta -0.18 -0.40 -0.13", "Ta -3.08 0.61 0.22", "Ta 3.26 -0.21 -0.09"], "nearest_slab_atoms_ang": ["O -3.29 1.87 1.55", "O 4.86 -0.31 0.87", "O 1.49 -0.04 0.68", "O -0.16 -2.29 -0.29", "O -4.68 -0.37 0.57", "O -1.76 -0.66 0.96", "O 3.20 -0.33 -2.04", "O 3.25 -2.17 -0.18", "O -1.09 1.31 -0.46", "O -0.02 -0.46 -2.09", "O 3.40 1.75 -0.31", "O -3.20 -0.40 -1.76", "Zn -4.65 2.94 0.33", "Zn -3.42 2.68 -1.82", "Zn -0.07 -2.59 -2.19", "Zn 3.16 -2.50 -2.09", "Zn 4.85 -2.46 1.25", "Zn -1.57 -2.94 1.17", "Zn 6.48 0.26 -0.10", "Zn -1.76 0.24 -2.95", "Zn 4.91 0.27 -2.97", "Zn -1.80 3.13 2.04"]}}, "lone_adatom": {"binding_against_the_free_atom_eV": {"r²SCAN+rVV10": 8.66, "PBEsol": 9.45, "rev-vdW-DF2": 9.26}, "in_r²SCAN+rVV10": {"each_atom's_nearest_in_the_slab_ang": ["O 1.84, O 1.87, O 1.89, O 2.09"], "heights_over_the_clean_slab's_highest_atom_but_H_ang": [-0.58], "slab_bonds_parted": {"O–Zn": 8}, "largest_move_of_a_slab_atom_but_H_ang": 3.11, "bader_charge_e": 2.6, "atoms'_Hirshfeld_moments_muB": [0.0], "moment_of_the_cell_muB": 0.0, "work_function_eV": 3.82}}, "free_atom's_unpaired_electrons": {"r²SCAN+rVV10": 3.0, "PBEsol": 3.0, "rev-vdW-DF2": 3.0, "HSE06+D3(BJ)": 3.0}, "bulk_metal_cohesive_energy_eV": {"r²SCAN+rVV10": 8.3, "PBEsol": 8.93, "rev-vdW-DF2": 8.26}, "clean_slab_in_r²SCAN+rVV10": {"band_edges_from_the_vacuum_on_a_2x2_mesh_through_Gamma_eV": [-5.91, -4.65]}, "other_runs": "Those of the lone adatom, the clean slab and the other references are in this pair's record of two atoms, and each smaller cluster's in its own.", "notes_on_the_results": {"doubts": ["Under the lone adatom, a slab atom over 4.5 Å away moved by 2.9 Å, so its energy may include a change of the surface itself.", "Under the lowest cluster, a slab atom over 4.5 Å away moved by 5.3 Å, so its energy may include a change of the surface itself.", "An atom of the lowest cluster lies 0.9 Å below the slab's highest atom but H, and so in the surface or a hollow of it.", "On the learned potentials, bonds of the slab parted under 59% of the clusters of four that were let down on it. Such structures are many, so a lower one may well have been missed, for the lone adatom too.", "The program questioned the state or energy of the lone adatom in HSE06+D3(BJ) (gap_may_close) and the lowest cluster of 2 in HSE06+D3(BJ) (gap_may_close)."]}, "run_times": ["relaxations with a learned potential, and not DFT, 2 runs (131 atoms): 11 to 12 s each on one shared H100.", "search for a cluster's structures on the learned potential PET-MAD-S v1.6.0 (131 atoms): 1,740 s on 8 vCPUs (AMD EPYC).", "search for a cluster's structures on the learned potential PET-OMat-S v1.0.0 (131 atoms): 1,981 s on 8 vCPUs (AMD EPYC).", "r²SCAN+rVV10 points of a first look at a cluster, in the DFT code, 3 runs (131 atoms): 399 to 944 s each on 8 vCPUs (AMD EPYC, AMD EPYC 9755, Intel Xeon).", "r²SCAN+rVV10 points of a first look at a cluster (first steps chosen on PET-MAD-S v1.6.0, corrected to them), in the DFT code, 3 runs (131 atoms): 729 to 1,467 s each on 8 vCPUs (Intel Xeon).", "r²SCAN+rVV10 points of a first look at a cluster (first steps chosen on PET-OMat-S v1.0.0, corrected to them), in the DFT code, 2 runs (131 atoms): 318 to 704 s each on 8 vCPUs (AMD EPYC, AMD EPYC 9755).", "r²SCAN+rVV10 points that relax a cluster (first steps chosen on PET-OMat-S v1.0.0, corrected to them), in the DFT code, 2 runs (131 atoms): 158 to 162 s each on 8 vCPUs (AMD EPYC, AMD EPYC 9755).", "r²SCAN+rVV10 points that relax a cluster (first steps chosen on PET-MAD-S v1.6.0, corrected to them), in the DFT code (131 atoms): 306 s on 8 vCPUs (AMD EPYC).", "r²SCAN+rVV10 points that relax a cluster, with the search for lower states (first steps chosen on PET-OMat-S v1.0.0, corrected to them), in the DFT code (131 atoms): 2,651 s on 16 vCPUs (AMD EPYC).", "search for a cluster's structures at the lone adatom's depth, on the learned potential PET-MAD-S v1.6.0, 2 runs (131 atoms): 245 to 515 s each on 16 vCPUs (AMD EPYC, Intel Xeon).", "search for a cluster's structures at the lone adatom's depth, on the learned potential PET-OMat-S v1.0.0, 2 runs (131 atoms): 223 to 238 s each on 16 vCPUs (Intel Xeon).", "r²SCAN+rVV10 points of a first look at a cluster (first steps chosen on PET-MAD-S v1.6.0, corrected to them), in the DFT code, 3 runs (131 atoms): 24 to 38 s each on one H100.", "r²SCAN+rVV10 points of a first look at a cluster (first steps chosen on PET-OMat-S v1.0.0, corrected to them), in the DFT code, 4 runs (131 atoms): 22 to 50 s each on one H100.", "r²SCAN+rVV10 points that relax a cluster (first steps chosen on PET-OMat-S v1.0.0, corrected to them), in the DFT code (131 atoms): 34 s on one H100.", "r²SCAN+rVV10 points that relax a cluster, with the search for lower states (first steps chosen on PET-OMat-S v1.0.0, corrected to them), in the DFT code (131 atoms): 48 s on one H100.", "PBEsol points that relax a cluster, with the search for lower states (first steps chosen on PET-OMat-S v1.0.0, corrected to them), in the DFT code (131 atoms): 36 s on one H100.", "rev-vdW-DF2 points that relax a cluster, with the search for lower states (first steps chosen on PET-OMat-S v1.0.0, corrected to them), in the DFT code (131 atoms): 44 s on one H100.", "r²SCAN+rVV10 single points of a cluster lifted off its slab, with the search for lower states, in the DFT code (3 atoms): 23 s on one H100."]}